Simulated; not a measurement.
{"series": "Adsorption of ammonia and the methylamines on bare monoclinic HfO₂(-111)", "what_changes": "the number of methyl groups", "about": "These values are gathered from the members' own records, and the series may have further members that aren't given here. A pair of members is compared in the methods that have both. The methods disagree on it if two put it in opposite orders, each by more than any stated margin, and it's otherwise too close to tell if one is within that margin. Signs are counted likewise. A percentage is null where the mean size is within the margin. Agreement between methods doesn't show that they're right.", "quantities": [{"quantity": "adsorption energy, in eV", "methods_and_checks": ["Plane-wave PAW DFT, with one adsorbate in a periodic slab's cell. A learned potential proposed the poses, r²SCAN+rVV10 relaxed the best, and the other functionals took its lowest structure, which they relaxed again on metals and left as it was elsewhere, so another form may be lower in them. Each value is for the lowest structure found in which the adsorbate stays whole, counted from the clean slab and the free adsorbate, and is negative for binding. A member that reacted in every start, or in effect in its lowest structure, is missing. Reactions weren't searched for and no barrier was calculated, so a member with no remark on a lower product may be only metastable too. Members can also differ in their cell, as each one's coverage shows, and unlike surfaces in their slab's thickness and in how fully they're ended."], "members": [{"member": "NH3", "note": "0.8 per nm²; N bonded to the surface's Hf at 2.35 Å, hydrogen-bonded", "r²SCAN+rVV10": -1.43, "rev-vdW-DF2": -1.29, "RPBE-D3": -1.21, "HSE06-D3": -1.39, "ωB97M-V": -1.44}, {"member": "MeNH2", "note": "0.8 per nm²; N bonded to the surface's Hf at 2.34 Å, hydrogen-bonded", "r²SCAN+rVV10": -1.61, "rev-vdW-DF2": -1.44, "RPBE-D3": -1.39, "HSE06-D3": -1.59, "ωB97M-V": -1.63}, {"member": "HNMe2", "note": "0.8 per nm²; N bonded to the surface's Hf at 2.37 Å", "r²SCAN+rVV10": -1.68, "rev-vdW-DF2": -1.5, "RPBE-D3": -1.46, "HSE06-D3": -1.67, "ωB97M-V": -1.74}, {"member": "NMe3", "note": "0.8 per nm²; N bonded to the surface's Hf at 2.50 Å", "r²SCAN+rVV10": -1.54, "rev-vdW-DF2": -1.29, "RPBE-D3": -1.28, "HSE06-D3": -1.52, "ωB97M-V": -1.6}], "agreement": {"margin": 0.05, "all methods": {"on_each_member's_sign": {"agree": 4, "disagree": 0}, "on_each_pair's_order": {"agree": 4, "disagree": 0, "too_close_to_tell": 2}}, "rev-vdW-DF2 against r²SCAN+rVV10": {"on_each_member's_sign": {"agree": 4, "disagree": 0}, "on_each_pair's_order": {"agree": 5, "disagree": 0, "too_close_to_tell": 1}, "mean_difference": 0.185, "mean_absolute_difference_as_percent_of_the_mean_size": 11.8, "mean_absolute_difference_in_changes_between_members_as_percent_of_their_mean_size": 41.5}, "RPBE-D3 against r²SCAN+rVV10": {"on_each_member's_sign": {"agree": 4, "disagree": 0}, "on_each_pair's_order": {"agree": 6, "disagree": 0}, "mean_difference": 0.23, "mean_absolute_difference_as_percent_of_the_mean_size": 14.7, "mean_absolute_difference_in_changes_between_members_as_percent_of_their_mean_size": 14.6}, "HSE06-D3 against r²SCAN+rVV10": {"on_each_member's_sign": {"agree": 4, "disagree": 0}, "on_each_pair's_order": {"agree": 6, "disagree": 0}, "mean_difference": 0.0225, "mean_absolute_difference_as_percent_of_the_mean_size": 1.4, "mean_absolute_difference_in_changes_between_members_as_percent_of_their_mean_size": 11.0}, "ωB97M-V against r²SCAN+rVV10": {"on_each_member's_sign": {"agree": 4, "disagree": 0}, "on_each_pair's_order": {"agree": 5, "disagree": 0, "too_close_to_tell": 1}, "mean_difference": -0.0375, "mean_absolute_difference_as_percent_of_the_mean_size": 2.4, "mean_absolute_difference_in_changes_between_members_as_percent_of_their_mean_size": 23.2}}}]}